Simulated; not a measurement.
{"property": "nucleation of a metal on a surface: a small cluster, flat against heaped", "metal": "Bi", "atoms": 5, "substrate": "Mo(110)", "series": ["Bi clusters on Mo(110), by the number of atoms", "Clusters of 5 atoms on Mo(110), by the metal", "Clusters of 5 Bi atoms, by the substrate"], "slab": "The slab was cut from the bulk crystal, and its lowest 48 atoms are held. Its cell has 96 atoms.", "method": "Plane-wave PAW DFT, with a dipole correction, a 3×3 k-mesh and 0.15 eV of Gaussian smearing, from which the energies are extrapolated to none. r²SCAN+rVV10 (cutoff 450 eV) chose the structures. RPBE (420 eV) and PBEsol (420 eV) relaxed those again wherever they give a value, with no wider search. Each of these has its own lattice constant. In the DFT code each final energy had a search for lower electronic states with collinear spins, which doesn't try every magnetic order. There is no spin–orbit, zero-point or thermal term, and no vibrations were calculated. The free atom is in each method's lowest state, which needn't be the real atom's.", "search": "The learned potentials PET-MAD-S v1.6.0 and PET-OMat-S v1.0.0 (with D3) relaxed 240 random, grown and altered starts, and any that split or came within 4.3 Å of its periodic image was dropped. r²SCAN+rVV10 at 450 eV on a 2×2 k-mesh shifted off Γ began to relax 13 of their low structures, and went on with 3, of which 1 had the full settings. A potential also chose some of the relaxations' steps, but every structure here ends on DFT's own forces (at most 0.06 eV/Å, or 0.08 in the other relaxed methods).", "definitions": "A cluster is heaped if an atom sits on top of others, or stands over 1.2 Å above one and clearly further from the slab, so an upright one counts. Any other is called flat, and can be tilted, puckered or even three-dimensional. Either may be a saddle. One under which a bond of the slab has parted counts apart, as reacted. Reactions, alloying and defects weren't searched for. But for their difference, the energies are of the lower of flat and heaped, and a positive binding is a gain.", "known_errors": "This method missed our own marks against measurements. In r²SCAN+rVV10, dimers' binding on metals had a median error of 47% (0.09 eV; always guessing the measured median gives 34%), too strong in 6 of 14, with the right sign in 10 of 11 changes over 0.1 eV. Lone atoms' binding, nearly all on metals, had a median error of 26% (0.53 eV; always guessing the measured median gives 15%), too strong in 21 of 26, with the right sign in 48 of 62 changes over 0.1 eV. Whether the flat cluster of six is the lower gave the observed wetting in 50 of 59 pairs, and wrongly said 'wets' in 9 and 'does not wet' in 0, while guessing that metals alone are wetted gets 50. No nitride, silica or passivated face was among these. A search of twice the effort from another seed, on 25 random pairs of this sort, ended over 0.1 eV lower for 8 of 129 structures and as much higher for 1 (by at most 1.2 eV, or 11% of that one's binding against free atoms). It found 6 forms that the first hadn't, and missed 3. With a denser mesh (and a metal one layer thicker) or a wider sheet, the binding per atom of 12 clusters of four against free atoms moved by at most 0.09 eV (2%). Heaped less flat moved by at most 0.11 eV (10% of its mean size), but for one case whose new search missed the lowest heap, by 2.0 eV.", "doubts": ["Some of these results are doubtful; see the notes after them."], "energies_eV": {"binding per atom, against lone adatoms": {"r²SCAN+rVV10": -0.12, "RPBE": -0.14, "PBEsol": -0.09}, "binding of the last atom, against a lone adatom": {"r²SCAN+rVV10": -0.07, "RPBE": -0.11, "PBEsol": -0.03}, "binding per atom, against free atoms": {"r²SCAN+rVV10": 4.27, "RPBE": 3.61, "PBEsol": 4.55}, "binding against two clusters, of 3 and 2 atoms": {"r²SCAN+rVV10": -0.13, "RPBE": -0.18, "PBEsol": -0.13}}, "agreement_on_the_sign": {"binding per atom, against lone adatoms": "all 3 methods agree"}, "forms_not_found": {"heaped": "Of the heaped structures that r²SCAN+rVV10 followed, 2 became flat."}, "structures_in_r²SCAN+rVV10": {"surface_cell_ang": [[10.89, -7.7], [7.26, 10.27]], "flat": {"shape": "planar", "raised_atoms": 0, "distances_between_neighbours_ang": [3.24, 3.24, 3.37, 3.37], "each_atom's_nearest_in_the_slab_ang": ["Mo 2.85, Mo 2.89, Mo 3.06", "Mo 2.77, Mo 2.91, Mo 3.06", "Mo 2.74, Mo 3.08", "Mo 2.77, Mo 2.91, Mo 3.06", "Mo 2.85, Mo 2.89, Mo 3.06"], "heights_over_the_clean_slab's_highest_atom_but_H_ang": [2.4, 2.34, 2.43, 2.34, 2.4], "largest_move_of_a_slab_atom_but_H_ang": 0.13, "bader_charge_e": -0.87, "atoms'_Hirshfeld_moments_muB": [0.0, 0.0, 0.0, 0.0, 0.0], "moment_of_the_cell_muB": 0.0, "work_function_eV": 4.41, "binding_within_the_cluster_lifted_off_and_frozen_eV": 4.92, "binding_of_that_frozen_cluster_to_the_slab_eV": 16.42, "distance_to_its_periodic_image_ang": 7.5, "atoms_from_its_middle_ang": ["Bi -2.59 0.70 0.02", "Bi 3.12 0.75 -0.04", "Bi -1.72 -2.43 0.05", "Bi -0.33 3.19 -0.04", "Bi 1.52 -2.21 0.02"], "nearest_slab_atoms_ang": ["Mo -2.40 -3.40 -2.42", "Mo 0.39 4.42 -2.41", "Mo 4.03 1.84 -2.41", "Mo -1.42 1.78 -2.35", "Mo 2.15 -0.75 -2.35", "Mo 0.33 -3.39 -2.33", "Mo -3.31 -0.82 -2.33", "Mo -4.22 1.79 -2.33", "Mo 3.09 -3.38 -2.33", "Mo 1.29 1.83 -2.25", "Mo -0.54 -0.76 -2.26", "Mo 4.91 -0.77 -2.31", "Mo -2.36 4.37 -2.31"]}}, "lone_adatom": {"binding_against_the_free_atom_eV": {"r²SCAN+rVV10": 4.39, "RPBE": 3.75, "PBEsol": 4.64}, "in_r²SCAN+rVV10": {"each_atom's_nearest_in_the_slab_ang": ["Mo 2.80, Mo 2.80, Mo 3.11, Mo 3.13"], "heights_over_the_clean_slab's_highest_atom_but_H_ang": [2.27], "largest_move_of_a_slab_atom_but_H_ang": 0.08, "bader_charge_e": -0.28, "atoms'_Hirshfeld_moments_muB": [0.0], "moment_of_the_cell_muB": 0.0, "work_function_eV": 4.7}}, "free_atom's_unpaired_electrons": {"r²SCAN+rVV10": 3.0, "RPBE": 3.0, "PBEsol": 3.0}, "clean_slab_in_r²SCAN+rVV10": {"work_function_eV": 4.75}, "other_runs": "Those of the lone adatom, the clean slab and the other references are in this pair's record of two atoms, and each smaller cluster's in its own.", "notes_on_the_results": {"doubts": ["With 5 Bi a learned potential gave a lower structure that came too near its periodic image, such as an endless chain, so a larger cell may hold a lower and longer shape."]}, "run_times": ["search for a cluster's structures on the learned potential PET-MAD-S v1.6.0 (101 atoms): 451 s on 8 vCPUs (Intel Xeon).", "search for a cluster's structures on the learned potential PET-OMat-S v1.0.0 (101 atoms): 533 s on 8 vCPUs (Intel Xeon).", "r²SCAN+rVV10 points of a first look at a cluster (first steps chosen on PET-MAD-S v1.6.0, corrected to them), in the DFT code, 6 runs (101 atoms): 239 to 417 s each on 8 vCPUs (AMD EPYC 9755, Intel Xeon).", "r²SCAN+rVV10 points of a first look at a cluster (first steps chosen on PET-OMat-S v1.0.0, corrected to them), in the DFT code, 7 runs (101 atoms): 239 to 405 s each on 8 vCPUs (AMD EPYC 9755, Intel Xeon).", "r²SCAN+rVV10 points that relax a cluster (first steps chosen on PET-MAD-S v1.6.0, corrected to them), in the DFT code (101 atoms): 1,829 s on 8 vCPUs (AMD EPYC 9755).", "r²SCAN+rVV10 points that relax a cluster (first steps chosen on PET-OMat-S v1.0.0, corrected to them), in the DFT code (101 atoms): 1,688 s on 8 vCPUs (AMD EPYC 9755).", "r²SCAN+rVV10 points that relax a cluster, with the search for lower states (first steps chosen on PET-OMat-S v1.0.0, corrected to them), in the DFT code (101 atoms): 1,228 s on 32 vCPUs (AMD EPYC 9755).", "RPBE points that relax a cluster, with the search for lower states (first steps chosen on PET-OMat-S v1.0.0, corrected to them), in the DFT code (101 atoms): 371 s on 32 vCPUs (AMD EPYC 9755).", "PBEsol points that relax a cluster, with the search for lower states (first steps chosen on PET-OMat-S v1.0.0, corrected to them), in the DFT code (101 atoms): 416 s on 32 vCPUs (AMD EPYC 9755).", "r²SCAN+rVV10 single points of a cluster lifted off its slab, with the search for lower states, in the DFT code (5 atoms): 419 s on 8 vCPUs (AMD EPYC 9755)."]}